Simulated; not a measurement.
{"material": "P2/c InTaO₄(11-1) on C2/c SrSiO₃(10-1)", "family": "junctions of semiconductors and insulators", "design": {"substrate": "SrSiO3", "film": "InTaO4", "fit": 1}, "method": "One abrupt interface between two stoichiometric slabs in vacuum, at 0 K, with the film strained to the substrate. Indices are on the axes of each space group's standard setting. Each crystal was relaxed beforehand in r²SCAN+rVV10 in VASP. The learned potential PET-MAD ranked its faces and endings, and with D3 chose the arrangement, and but for magnetic metals and some other magnets set the film's thinning and inner displacements and each slab's far face, which DFT holds as they are. r²SCAN+rVV10 in our DFT code (PAW, 480 eV, dipole correction) relaxed up to 6 Å on each side of the interface, and the same atoms of each slab alone, for up to three pairs of endings. The values are those of the pair with the highest work of separation less the cost of its two cuts, which is the potential's less what the bare slabs gain in DFT. Band edges are those of the unstrained bulk crystals in HSE06, plus any spin–orbit shift from r²SCAN in VASP, lined up by the atoms' potentials in each slab's middle, and followed to the interface along any field there.", "check_against_measurements": {"summary": "The valence offsets were compared with published measurements on 103 pairs, whatever face was measured, and the conduction offsets on 40, many of them derived from measured gaps. They were 0.91 and 0.93 eV off (root mean square). Half of the valence offsets were within 0.38 eV, but 19 missed by over 1 eV, and the worst by 3.9 eV. Sorted afterwards, those with a face that is said to be made neutral by a partly filled plane, or with a warning of a field, did no better than predicting no change, and those with a gap of over 6 eV were about 1.2 eV off. The work and the dipole are unchecked. About a fifth of the library was added after this comparison: most of its magnets, ordered alloys and semimetals, every crystal of over 24 atoms, and those with Pr, Nd or a noble gas.", "properties": {"valence offset": {"bar": "missed, with a mean error in a change of 0.92 eV, against a bar of 0.35 and 1.76 for predicting no change", "least_change_taken_as_resolved": "0.95 eV"}, "conduction offset": {"bar": "missed, with a mean error in a change of 0.70 eV, against a bar of 0.35 and 1.42 for predicting no change", "least_change_taken_as_resolved": "0.95 eV"}}}, "warnings": ["Only those faces of SrSiO₃ that have small cells were tried, so it may have one of lower energy.", "Nothing tests how far the two crystals would react in time, or whether this interface could be grown. Other faces, endings or oxygen contents can give very different values."], "substrate": {"formula": "SrSiO3", "space_group": "C2/c", "lattice_lengths_A": [12.29, 7.119, 10.878], "face": "(10-1)", "cells_in_the_ending": 1, "outer_planes_before_relaxing": "O₂, Sr₂ at 1.0 Å, Si₂O₂ at 1.5 Å, O₄ at 1.7 Å", "on_the_relaxed_bare_face": "each element's outermost atom lies at a depth of 0.0 Å for O, 1.0 Å for Sr and 1.2 Å for Si", "hse06_gap_eV": 6.46, "r2scan_rvv10_gap_without_spin_orbit_coupling_eV": 5.24, "spin_orbit_coupling_included": true, "bare_ionisation_energy_eV": 8.01, "bare_electron_affinity_eV": 1.55}, "film": {"formula": "InTaO4", "space_group": "P2/c", "lattice_lengths_A": [4.837, 5.782, 5.162], "face": "(11-1)", "cells_in_the_ending": 1, "outer_planes_before_relaxing": "O₂, O at 0.4 Å, InTaO at 1.0 Å, InTaO at 1.3 Å", "on_the_relaxed_bare_face": "each element's outermost atom lies at a depth of 0.0 Å for O, 0.8 Å for In and 1.0 Å for Ta", "note": "The lattice lengths are the unstrained crystal's, and the bare levels the strained film's.", "hse06_gap_eV": 5.36, "r2scan_rvv10_gap_without_spin_orbit_coupling_eV": 4.31, "spin_orbit_coupling_included": true, "bare_ionisation_energy_eV": 8.58, "bare_electron_affinity_eV": 3.22}, "fit": "2 cells of InTaO₄(11-1) on 1 of SrSiO₃(10-1), with [101] along [010], in 93.2 Å² and 264 atoms; the film is strained by +2.3% and −4.2% in the plane and +1.1% along its normal", "values": {"valence_offset_eV": 0.41, "conduction_offset_eV": -0.69, "work_of_separation_J_per_m2": 1.18, "shortest_distance_across_A": 1.99, "interface_dipole_eV": 0.98, "alignment": "straddling (type I), with the lower conduction edge in InTaO₄ and the higher valence edge in InTaO₄"}, "standard_errors": {}, "definitions": {"valence_offset_eV": "The film's valence edge less the substrate's.", "conduction_offset_eV": "The film's conduction edge less the substrate's.", "work_of_separation_J_per_m2": "The energy to part the interface into two relaxed slabs, with the film still strained.", "shortest_distance_across_A": "The shortest distance between an atom of the substrate and one of the film.", "interface_dipole_eV": "How far joining raises the film's levels against the substrate's, from where a common vacuum level puts them."}, "search": ["the learned potential PET-MAD, with D3's dispersion, relaxed 32 placings, and has a work of separation of 1.19 J/m² for this one", "SrSiO₃ ends, before relaxing and in one cell of its face, in O₂, Sr₂ at 1.0 Å, Si₂O₂ at 1.5 Å, O₄ at 1.7 Å", "InTaO₄ ends, before relaxing and in one cell of its face, in O₂, O at 0.4 Å, InTaO at 1.0 Å, InTaO at 1.3 Å"], "other_endings": [], "bonding": "shortest distance across 1.99 Å (Ta–O, the film's atom first); contacts within 1.17 times their covalent radii and 0.7 Å of both atoms' shortest: Ta–O 1.1 per nm² at 1.99 Å, In–O 1.1 per nm² at 2.04 Å, O–Sr 4.3 per nm² at 2.37–2.73 Å", "structure": {"cell_A": [[7.119, 0.0, 0.0], [0.0, 13.089, 0.0], [0.0, 0.0, 50.4]], "symbols": "O O Sr Sr Si Si O O O O O O Sr Sr Si Si O O O O O O O O Si Si Sr Sr O O O O Sr Sr Si Si O O O O O O Sr Sr Si Si O O O O O O O O Si Si Sr Sr O O O O Sr Sr Si Si O O O O O O Sr Sr Si Si O O O O O O O O Si Si Sr Sr O O O O Sr Sr Si Si O O O O O O Sr Sr Si Si O O O O O O O O Si Si Sr Sr O O O O O Ta In O O In Ta O O O O O O Ta In O O In Ta O O O O O O Ta In O O In Ta O O O O O O Ta In O O In Ta O O O O O O Ta In O O In Ta O O O O O O Ta In O O In Ta O O O O O O Ta In O O In Ta O O O O O O Ta In O O In Ta O O O O O O Ta In O O In Ta O O O O O O Ta In O O In Ta O O O O O O Ta In O O In Ta O O O O O O Ta In O O In Ta O O O", "substrate_atoms": 120, "positions_from_the_learned_potential_A": [[2.65, 4.01, 6.53], [0.9, 10.55, 6.53], [1.97, 8.63, 7.52], [1.6, 2.08, 7.52], [3.2, 4.84, 7.75], [0.36, 11.38, 7.75], [5.82, 11.33, 7.97], [4.86, 4.78, 7.97], [6.6, 2.72, 8.21], [4.08, 9.27, 8.21], [2.85, 6.38, 8.08], [0.72, 12.92, 8.07], [5.45, 0.61, 9.09], [5.22, 7.15, 9.09], [4.81, 10.46, 8.95], [5.87, 3.92, 8.95], [0.96, 10.53, 9.1], [2.6, 3.99, 9.11], [0.64, 8.01, 9.7], [2.92, 1.47, 9.7], [4.05, 11.57, 9.82], [6.63, 5.03, 9.82], [4.9, 3.1, 10.06], [5.78, 9.64, 10.06], [0.3, 9.5, 10.22], [3.26, 2.95, 10.22], [1.66, 5.89, 10.52], [1.9, 12.43, 10.52], [6.48, 0.15, 11.18], [4.2, 6.7, 11.18], [0.67, 10.09, 11.64], [2.89, 3.55, 11.65], [5.4, 4.48, 12.23], [5.28, 11.02, 12.23], [6.82, 0.88, 12.56], [3.86, 7.42, 12.56], [2.21, 7.3, 12.74], [1.35, 0.75, 12.74], [3.1, 11.91, 12.9], [0.46, 5.36, 12.9], [6.44, 2.38, 12.94], [4.24, 8.92, 12.94], [1.78, 9.74, 13.78], [1.78, 3.2, 13.78], [1.19, 6.47, 13.78], [2.37, 13.02, 13.78], [4.5, 6.47, 13.78], [6.18, 13.02, 13.78], [4.24, 4.02, 14.62], [6.44, 10.56, 14.62], [0.46, 7.58, 14.66], [3.1, 1.03, 14.66], [1.35, 12.19, 14.81], [2.21, 5.64, 14.81], [3.86, 5.52, 15.0], [6.82, 12.07, 15.0], [5.28, 1.92, 15.32], [5.4, 8.46, 15.32], [2.9, 9.34, 15.94], [0.66, 2.79, 15.94], [4.22, 6.25, 16.37], [6.46, 12.8, 16.37], [1.84, 0.58, 16.98], [1.72, 7.13, 16.98], [3.26, 10.07, 17.31], [0.3, 3.52, 17.31], [5.77, 3.4, 17.49], [4.91, 9.95, 17.49], [6.66, 8.01, 17.65], [4.02, 1.47, 17.65], [2.88, 11.57, 17.69], [0.68, 5.03, 17.69], [5.34, 5.85, 18.53], [5.34, 12.39, 18.53], [4.75, 2.57, 18.53], [5.93, 9.12, 18.53], [0.94, 2.57, 18.53], [2.62, 9.12, 18.53], [0.68, 0.12, 19.37], [2.88, 6.67, 19.37], [4.02, 3.68, 19.41], [6.66, 10.23, 19.41], [4.91, 8.29, 19.56], [5.77, 1.75, 19.56], [0.3, 1.62, 19.75], [3.26, 8.17, 19.75], [1.72, 11.11, 20.09], [1.83, 4.56, 20.13], [6.54, 5.49, 20.7], [4.11, 12.03, 20.6], [0.7, 2.34, 21.11], [2.86, 8.88, 21.11], [5.51, 9.74, 21.68], [5.19, 3.27, 21.7], [6.9, 6.15, 22.12], [3.77, 12.72, 21.99], [2.16, 12.53, 22.3], [1.4, 5.92, 22.41], [3.07, 3.99, 22.79], [0.5, 10.57, 22.6], [6.59, 7.67, 22.49], [4.13, 1.13, 22.38], [1.72, 1.9, 23.4], [1.86, 8.42, 23.31], [1.23, 11.71, 23.44], [2.33, 5.16, 23.61], [4.51, 11.77, 23.14], [6.18, 5.23, 23.28], [4.22, 9.23, 23.71], [6.52, 2.71, 23.71], [0.48, 12.87, 24.23], [3.1, 6.36, 24.3], [1.22, 4.4, 24.66], [2.34, 10.93, 24.43], [3.96, 10.69, 24.28], [6.68, 4.12, 24.43], [5.28, 7.25, 24.76], [5.45, 0.71, 24.51], [4.79, 11.17, 25.55], [5.75, 4.48, 25.64], [2.96, 12.92, 43.87], [5.66, 12.9, 43.74], [1.05, 1.89, 43.62], [0.79, 5.28, 42.91], [6.17, 1.73, 43.04], [4.05, 2.31, 43.05], [6.39, 3.91, 42.99], [4.35, 4.35, 42.5], [2.46, 1.2, 42.7], [2.22, 4.22, 42.11], [1.07, 12.84, 41.85], [3.91, 12.96, 41.52], [6.38, 1.64, 40.9], [2.07, 1.7, 40.75], [4.54, 3.71, 40.45], [0.66, 0.34, 39.99], [2.43, 3.59, 39.95], [0.32, 4.1, 39.82], [6.29, 12.28, 39.69], [4.17, 12.76, 39.46], [5.98, 2.95, 39.49], [2.06, 12.65, 38.98], [4.51, 1.58, 38.75], [0.21, 1.65, 38.57], [2.68, 3.47, 37.82], [5.5, 3.54, 37.65], [0.83, 5.55, 37.4], [4.04, 2.14, 36.91], [5.86, 5.43, 36.86], [0.17, 12.46, 36.73], [2.55, 1.02, 36.6], [0.43, 1.5, 36.46], [2.25, 4.79, 36.42], [5.46, 1.38, 35.92], [0.78, 3.39, 35.68], [3.6, 3.46, 35.5], [6.07, 5.27, 34.75], [1.77, 5.35, 34.58], [0.66, 0.81, 34.33], [0.31, 3.95, 33.84], [5.69, 0.7, 33.79], [3.56, 1.17, 33.66], [5.94, 2.82, 33.53], [3.82, 3.3, 33.39], [2.08, 0.05, 33.35], [1.72, 3.18, 32.85], [4.16, 5.2, 32.61], [6.99, 5.27, 32.43], [5.9, 0.53, 31.68], [1.61, 0.62, 31.52], [4.06, 2.66, 31.28], [0.14, 12.33, 30.79], [1.96, 2.52, 30.75], [6.97, 3.0, 30.58], [2.23, 4.63, 30.44], [0.11, 5.12, 30.29], [5.46, 1.88, 30.28], [5.13, 5.03, 29.76], [4.01, 0.52, 29.57], [6.87, 0.58, 29.38], [2.2, 2.37, 28.63], [4.99, 2.52, 28.48], [0.34, 4.42, 28.11], [3.66, 1.08, 27.64], [5.29, 4.41, 27.62], [3.16, 4.82, 27.25], [2.19, 12.94, 27.28], [0.11, 0.38, 27.32], [1.7, 3.48, 27.18], [5.17, 0.41, 26.84], [0.5, 2.21, 26.36], [3.19, 2.28, 26.24], [6.52, 6.37, 43.87], [2.1, 6.35, 43.74], [4.61, 8.43, 43.62], [4.35, 11.83, 42.91], [2.61, 8.27, 43.04], [0.49, 8.86, 43.05], [2.83, 10.45, 42.99], [0.79, 10.89, 42.5], [6.02, 7.75, 42.7], [5.78, 10.76, 42.11], [4.63, 6.29, 41.85], [0.35, 6.41, 41.52], [2.82, 8.19, 40.9], [5.63, 8.25, 40.75], [0.98, 10.25, 40.45], [4.22, 6.88, 39.99], [5.99, 10.13, 39.95], [3.88, 10.64, 39.82], [2.73, 5.73, 39.69], [0.61, 6.22, 39.46], [2.42, 9.49, 39.49], [5.62, 6.1, 38.98], [0.95, 8.13, 38.75], [3.77, 8.2, 38.57], [6.24, 10.01, 37.82], [1.94, 10.09, 37.65], [4.39, 12.09, 37.4], [0.48, 8.69, 36.91], [2.3, 11.98, 36.86], [3.73, 5.91, 36.73], [6.11, 7.56, 36.6], [3.99, 8.04, 36.46], [5.81, 11.33, 36.42], [1.9, 7.92, 35.92], [4.34, 9.93, 35.68], [0.04, 10.01, 35.5], [2.51, 11.82, 34.75], [5.33, 11.89, 34.58], [4.22, 7.36, 34.33], [3.87, 10.5, 33.84], [2.13, 7.24, 33.79], [0.0, 7.72, 33.66], [2.38, 9.37, 33.53], [0.26, 9.85, 33.39], [5.63, 6.59, 33.35], [5.28, 9.73, 32.85], [0.6, 11.74, 32.61], [3.43, 11.81, 32.43], [2.34, 7.08, 31.68], [5.16, 7.16, 31.51], [0.49, 9.19, 31.28], [3.71, 5.76, 30.77], [5.51, 9.06, 30.74], [3.38, 9.54, 30.6], [5.79, 11.2, 30.48], [3.68, 11.69, 30.33], [1.9, 8.41, 30.3], [1.58, 11.57, 29.82], [0.44, 7.02, 29.55], [3.26, 7.08, 29.39], [5.84, 9.01, 28.7], [1.52, 8.94, 28.42], [3.92, 10.99, 28.24], [7.05, 7.62, 27.7], [1.83, 10.88, 27.78], [6.94, 11.34, 27.32], [5.49, 6.56, 27.33], [3.23, 6.98, 27.3], [5.26, 10.12, 27.17], [1.26, 6.87, 26.65], [3.95, 8.8, 26.56], [6.61, 8.87, 26.27]], "relaxed_positions_A": [[2.65, 4.01, 6.53], [0.9, 10.55, 6.53], [1.97, 8.63, 7.52], [1.6, 2.08, 7.52], [3.2, 4.84, 7.75], [0.36, 11.38, 7.75], [5.82, 11.33, 7.97], [4.86, 4.78, 7.97], [6.6, 2.72, 8.21], [4.08, 9.27, 8.21], [2.85, 6.38, 8.08], [0.72, 12.92, 8.07], [5.45, 0.61, 9.09], [5.22, 7.15, 9.09], [4.81, 10.46, 8.95], [5.87, 3.92, 8.95], [0.96, 10.53, 9.1], [2.6, 3.99, 9.11], [0.64, 8.01, 9.7], [2.92, 1.47, 9.7], [4.05, 11.57, 9.82], [6.63, 5.03, 9.82], [4.9, 3.1, 10.06], [5.78, 9.64, 10.06], [0.3, 9.5, 10.22], [3.26, 2.95, 10.22], [1.66, 5.89, 10.52], [1.9, 12.43, 10.52], [6.48, 0.15, 11.18], [4.2, 6.7, 11.18], [0.67, 10.09, 11.64], [2.89, 3.55, 11.65], [5.4, 4.48, 12.23], [5.28, 11.02, 12.23], [6.82, 0.88, 12.56], [3.86, 7.42, 12.56], [2.21, 7.3, 12.74], [1.35, 0.75, 12.74], [3.1, 11.91, 12.9], [0.46, 5.36, 12.9], [6.44, 2.38, 12.94], [4.24, 8.92, 12.94], [1.78, 9.74, 13.78], [1.78, 3.2, 13.78], [1.19, 6.47, 13.78], [2.37, 13.02, 13.78], [4.5, 6.47, 13.78], [6.18, 13.02, 13.78], [4.24, 4.02, 14.62], [6.44, 10.56, 14.62], [0.46, 7.58, 14.66], [3.1, 1.03, 14.66], [1.35, 12.19, 14.81], [2.21, 5.64, 14.81], [3.86, 5.52, 15.0], [6.82, 12.07, 15.0], [5.28, 1.92, 15.32], [5.4, 8.46, 15.32], [2.9, 9.34, 15.94], [0.66, 2.79, 15.94], [4.22, 6.25, 16.37], [6.46, 12.8, 16.37], [1.84, 0.58, 16.98], [1.72, 7.13, 16.98], [3.26, 10.07, 17.31], [0.3, 3.52, 17.31], [5.77, 3.4, 17.49], [4.91, 9.95, 17.49], [6.66, 8.01, 17.65], [4.02, 1.47, 17.65], [2.88, 11.57, 17.69], [0.68, 5.03, 17.69], [5.34, 5.85, 18.53], [5.34, 12.39, 18.53], [4.75, 2.57, 18.53], [5.93, 9.12, 18.53], [0.94, 2.57, 18.53], [2.62, 9.12, 18.53], [0.68, 0.12, 19.37], [2.88, 6.67, 19.37], [4.02, 3.68, 19.41], [6.66, 10.23, 19.41], [4.91, 8.29, 19.56], [5.77, 1.75, 19.56], [0.3, 1.62, 19.75], [3.26, 8.17, 19.75], [1.72, 11.11, 20.09], [1.83, 4.56, 20.13], [6.54, 5.49, 20.69], [4.1, 12.03, 20.59], [0.71, 2.34, 21.11], [2.86, 8.88, 21.11], [5.5, 9.75, 21.67], [5.19, 3.28, 21.69], [6.9, 6.15, 22.1], [3.77, 12.72, 21.98], [2.15, 12.54, 22.3], [1.4, 5.93, 22.39], [3.07, 4.01, 22.77], [0.49, 10.58, 22.6], [6.59, 7.67, 22.48], [4.12, 1.14, 22.37], [1.73, 1.91, 23.38], [1.86, 8.43, 23.3], [1.23, 11.72, 23.45], [2.33, 5.17, 23.59], [4.51, 11.78, 23.13], [6.17, 5.24, 23.28], [4.21, 9.24, 23.71], [6.51, 2.71, 23.7], [0.48, 12.88, 24.24], [3.1, 6.37, 24.3], [1.21, 4.41, 24.63], [2.34, 10.94, 24.43], [3.96, 10.7, 24.28], [6.68, 4.13, 24.42], [5.29, 7.27, 24.74], [5.44, 0.72, 24.5], [4.8, 11.17, 25.54], [5.76, 4.49, 25.64], [2.96, 12.91, 43.88], [5.65, 12.9, 43.75], [1.05, 1.89, 43.63], [0.79, 5.28, 42.92], [6.17, 1.73, 43.05], [4.05, 2.31, 43.07], [6.39, 3.9, 43.0], [4.35, 4.34, 42.51], [2.46, 1.2, 42.71], [2.22, 4.21, 42.12], [1.07, 12.84, 41.86], [3.91, 12.96, 41.53], [6.38, 1.64, 40.91], [2.07, 1.7, 40.76], [4.54, 3.71, 40.46], [0.66, 0.33, 40.01], [2.43, 3.58, 39.96], [0.32, 4.09, 39.83], [6.29, 12.27, 39.7], [4.17, 12.76, 39.47], [5.98, 2.95, 39.5], [2.06, 12.64, 38.99], [4.51, 1.58, 38.76], [0.21, 1.65, 38.58], [2.68, 3.46, 37.83], [5.5, 3.54, 37.66], [0.83, 5.55, 37.42], [4.04, 2.14, 36.92], [5.86, 5.43, 36.87], [0.17, 12.45, 36.74], [2.55, 1.01, 36.61], [0.43, 1.49, 36.47], [2.25, 4.78, 36.43], [5.45, 1.38, 35.93], [0.78, 3.39, 35.69], [3.6, 3.46, 35.51], [6.07, 5.27, 34.76], [1.77, 5.35, 34.59], [0.66, 0.81, 34.34], [0.31, 3.95, 33.85], [5.68, 0.69, 33.8], [3.56, 1.17, 33.67], [5.94, 2.82, 33.54], [3.82, 3.3, 33.4], [2.07, 0.05, 33.36], [1.72, 3.18, 32.86], [4.16, 5.19, 32.62], [6.99, 5.27, 32.44], [5.9, 0.53, 31.69], [1.62, 0.62, 31.52], [4.06, 2.67, 31.29], [0.14, 12.32, 30.79], [1.97, 2.51, 30.76], [6.97, 3.0, 30.59], [2.23, 4.63, 30.44], [0.11, 5.12, 30.3], [5.46, 1.88, 30.29], [5.12, 5.02, 29.76], [4.01, 0.52, 29.57], [6.87, 0.57, 29.39], [2.2, 2.37, 28.63], [4.99, 2.51, 28.48], [0.34, 4.42, 28.12], [3.66, 1.08, 27.65], [5.29, 4.41, 27.62], [3.16, 4.82, 27.25], [2.2, 12.94, 27.28], [0.12, 0.38, 27.32], [1.7, 3.48, 27.2], [5.18, 0.4, 26.84], [0.5, 2.23, 26.36], [3.2, 2.28, 26.25], [6.52, 6.37, 43.88], [2.1, 6.35, 43.75], [4.61, 8.43, 43.63], [4.35, 11.82, 42.92], [2.61, 8.27, 43.05], [0.49, 8.85, 43.07], [2.83, 10.45, 43.0], [0.79, 10.89, 42.51], [6.02, 7.74, 42.71], [5.78, 10.76, 42.12], [4.63, 6.29, 41.86], [0.35, 6.41, 41.53], [2.82, 8.19, 40.91], [5.63, 8.24, 40.76], [0.98, 10.25, 40.46], [4.22, 6.88, 40.01], [5.99, 10.13, 39.96], [3.88, 10.64, 39.83], [2.73, 5.73, 39.7], [0.61, 6.21, 39.47], [2.42, 9.49, 39.5], [5.62, 6.1, 38.99], [0.95, 8.12, 38.76], [3.77, 8.2, 38.58], [6.24, 10.01, 37.83], [1.94, 10.08, 37.66], [4.39, 12.09, 37.42], [0.48, 8.69, 36.92], [2.3, 11.98, 36.87], [3.73, 5.91, 36.74], [6.11, 7.56, 36.61], [3.99, 8.04, 36.47], [5.81, 11.33, 36.43], [1.9, 7.92, 35.93], [4.33, 9.93, 35.69], [0.04, 10.0, 35.51], [2.51, 11.81, 34.76], [5.33, 11.89, 34.59], [4.22, 7.35, 34.34], [3.87, 10.49, 33.85], [2.12, 7.24, 33.8], [0.0, 7.72, 33.67], [2.38, 9.37, 33.54], [0.26, 9.85, 33.4], [5.63, 6.59, 33.36], [5.28, 9.73, 32.86], [0.6, 11.74, 32.62], [3.43, 11.81, 32.44], [2.34, 7.08, 31.69], [5.17, 7.15, 31.52], [0.49, 9.2, 31.28], [3.71, 5.76, 30.78], [5.51, 9.06, 30.75], [3.38, 9.54, 30.61], [5.79, 11.2, 30.48], [3.68, 11.69, 30.33], [1.9, 8.4, 30.31], [1.58, 11.56, 29.81], [0.43, 7.03, 29.56], [3.26, 7.08, 29.4], [5.84, 9.01, 28.69], [1.52, 8.93, 28.42], [3.92, 11.0, 28.24], [7.05, 7.61, 27.7], [1.83, 10.87, 27.77], [6.93, 11.33, 27.33], [5.48, 6.56, 27.33], [3.23, 6.98, 27.3], [5.26, 10.13, 27.17], [1.26, 6.86, 26.65], [3.94, 8.81, 26.56], [6.61, 8.87, 26.27]], "largest_force_eV_per_A": 0.014}, "run_times": ["structure search with the learned potential PET-MAD and D3 (264 atoms): 920 s on 16 vCPUs (AMD EPYC).", "r²SCAN+rVV10 potentials and edges of a bulk crystal in our DFT code, 2 runs (12 to 30 atoms): 5 to 16 s each on 16 vCPUs (AMD EPYC).", "HSE06 band edges of a bulk crystal in our DFT code (30 atoms): 9 s on 60 vCPUs (AMD EPYC).", "HSE06 band edges of a bulk crystal in our DFT code (12 atoms): 8 s on 16 vCPUs (AMD EPYC).", "r²SCAN+rVV10 relaxation of a slab in our DFT code, 3 runs (120 to 264 atoms): 74 to 314 s each on 16 vCPUs (AMD EPYC).", "r²SCAN+rVV10 single point of a slab in our DFT code, 3 runs (120 to 264 atoms): 102 to 663 s each on 16 vCPUs (AMD EPYC, Intel Xeon)."]}